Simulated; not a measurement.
{"formula": "CsKTiSe3", "space_group": "C2/m", "property": "orbital make-up of the electronic states", "method": {"name": "r²SCAN+rVV10, with Löwdin's projections of the states", "program": "our DFT code", "known_error": "In our tests on 61 crystals, our DFT code and VASP agreed within 0.05 eV on a centre and 1 point on a share nine times in ten, but another choice of orbitals often changes a share by 10 to 60% of itself, and typically moves a centre by 0.1 eV, or by 0.3 for an early metal's d and 0.7 for a metal's p."}, "notes": ["Our DFT code projects the states on free atoms' orbitals, made orthogonal by Löwdin's method, and our own script averages over energy, so counts and shares are approximate.", "A shell's centre is the mean energy of the middle 80% of its filled states, over all its element's atoms, and its marks are the means around their 10% and 90% points. Its count includes its share of the bonds, so a formally empty shell has one too.", "Energies are from the valence-band top, and states are counted down to −17 eV. A shell may have gaps between its marks, so its centre is a mean and needn't be a level. Weight in a distant band can pull a mark far out, and the centre too.", "The shares of the highest filled and the lowest empty state are means over any states that are degenerate with them. Those within 0.3 eV can differ, since a flatter band nearby can outweigh that state.", "The rest of the states lies in shells that aren't named, such as most elements' outer s, or in no orbital, as between the atoms. Most metals' empty p shells aren't projected on, so their neighbours' counts and shares take in part of that weight.", "The empty d shell of Cs isn't projected on, so the other atoms' shares take in part of that weight.", "These states are calculated without spin–orbit coupling, which would split Cs 5p and Se 4p.", "The remaining notes are on the crystal's structure and ground state.", "The gap in r²SCAN+rVV10 is typically 20 to 30% too narrow, by our tests."], "values": {"filled_shells": {"Cs 5p": {"electrons_per_atom": 6.0, "centre_eV": -7.56, "lower_mark_eV": -7.7, "upper_mark_eV": -7.5}, "K 3p": {"electrons_per_atom": 6.0, "centre_eV": -12.99, "lower_mark_eV": -13.1, "upper_mark_eV": -12.9}, "Ti 3d": {"electrons_per_atom": 2.7, "centre_eV": -1.59, "lower_mark_eV": null, "upper_mark_eV": -0.9}, "Se 4p": {"electrons_per_atom": 4.9, "centre_eV": -1.33, "lower_mark_eV": -2.6, "upper_mark_eV": -0.3}}, "shares_within_0.3_eV_of_the_valence_band_top_percent": {"Se 4p": 96, "Ti 3d": 1, "the rest": 2}, "shares_within_0.3_eV_of_the_conduction_band_bottom_percent": {"Ti 3d": 85, "Se 4p": 6, "the rest": 9}, "shares_of_the_highest_filled_state_percent": {"Se 4p": 97, "Ti 3d": 2, "the rest": 1}, "shares_of_the_lowest_empty_state_percent": {"Ti 3d": 85, "Se 4p": 6, "the rest": 9}}, "structure": {"cell": {"a": 13.989, "b": 7.189, "c": 10.174, "beta": 126.28}, "sites": [["Cs", "4i", 0.1943, 0, 0.8241], ["K", "4i", 0.4167, 0, 0.6408], ["Ti", "4i", 0.123, 0, 0.1884], ["Se", "4g", 0, 0.2535, 0], ["Se", "4i", 0.1249, 0, 0.418], ["Se", "4i", 0.3133, 0, 0.254]], "relaxed_in": "r²SCAN+rVV10", "starting_structure": "a guess, made by putting other elements into another crystal's structure, and relaxing or resizing it with learned potentials"}, "ground_state": {"method": "r²SCAN+rVV10", "program": "our DFT code", "energy_above_hull_meV_per_atom": 14, "magnetic_order": "none"}, "notes_on_the_results": {"notes": ["Part of Ti 3d lies far down, among the s bands, which pull its lower mark down to −5.0 eV, so that isn't given as a value.", "The highest energy at which Cs 5p holds most of the states is −7.42 eV, and the next band begins 4.05 eV above that. The highest energy at which K 3p holds most of the states is −12.92 eV, and the next band begins 0.50 eV above that."]}, "run_times": {"this_property": ["Our DFT code, r²SCAN+rVV10 single point with density of states (12 atoms, 4×4×4 k-mesh, 9×9×9 k-mesh for the density of states): 59 s on 16 vCPUs (Intel Xeon)."]}}